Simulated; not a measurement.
{"material": "Cmce FeSi₂(010) on C2/c Y₂SiO₅(11-1)", "family": "junctions of semiconductors and insulators", "design": {"substrate": "Y2SiO5", "film": "FeSi2", "fit": 1}, "method": "One abrupt interface between two stoichiometric slabs in vacuum, at 0 K, with the film strained to the substrate. Indices are on the axes of each space group's standard setting. Each crystal was relaxed beforehand in r²SCAN+rVV10 in VASP. The learned potential PET-MAD ranked its faces and endings, and with D3 chose the arrangement, and but for magnetic metals and some other magnets set the film's thinning and inner displacements and each slab's far face, which DFT holds as they are. r²SCAN+rVV10 in our DFT code (PAW, 480 eV, dipole correction) relaxed up to 6 Å on each side of the interface, and the same atoms of each slab alone, for up to three pairs of endings. The values are those of the pair with the highest work of separation less the cost of its two cuts, which is the potential's less what the bare slabs gain in DFT. Band edges are those of the unstrained bulk crystals in HSE06, plus any spin–orbit shift from r²SCAN in VASP, lined up by the atoms' potentials in each slab's middle, and followed to the interface along any field there.", "check_against_measurements": {"summary": "The valence offsets were compared with published measurements on 103 pairs, whatever face was measured, and the conduction offsets on 40, many of them derived from measured gaps. They were 0.91 and 0.93 eV off (root mean square). Half of the valence offsets were within 0.38 eV, but 19 missed by over 1 eV, and the worst by 3.9 eV. Sorted afterwards, those with a face that is said to be made neutral by a partly filled plane, or with a warning of a field, did no better than predicting no change, and those with a gap of over 6 eV were about 1.2 eV off. The work and the dipole are unchecked. About a fifth of the library was added after this comparison: most of its magnets, ordered alloys and semimetals, every crystal of over 24 atoms, and those with Pr, Nd or a noble gas.", "properties": {"valence offset": {"bar": "missed, with a mean error in a change of 0.92 eV, against a bar of 0.35 and 1.76 for predicting no change", "least_change_taken_as_resolved": "0.95 eV"}, "conduction offset": {"bar": "missed, with a mean error in a change of 0.70 eV, against a bar of 0.35 and 1.42 for predicting no change", "least_change_taken_as_resolved": "0.95 eV"}}}, "known_limit": "Our DFT code often warns that a k-mesh, which is shifted off Γ, lacks the crystal's symmetry. For 107 bulk crystals with that warning, the HSE06 gaps were within 0.1 eV of VASP's. Its effect on the slabs is untested.", "warnings": ["Only those faces of Y₂SiO₅ that have small cells were tried, so it may have one of lower energy.", "Nothing tests how far the two crystals would react in time, or whether this interface could be grown. Other faces, endings or oxygen contents can give very different values."], "caution": "Some of these results are doubtful; see the notes after them.", "substrate": {"formula": "Y2SiO5", "space_group": "C2/c", "lattice_lengths_A": [14.412, 6.704, 10.377], "face": "(11-1)", "cells_in_the_ending": 1, "outer_planes_before_relaxing": "YO₂, YSiO₃ at 0.9 Å, Y₂O at 1.6 Å, O₂ at 2.1 Å (the cut goes through a plane of YO₃, and leaves it partly filled, with YO₂)", "on_the_relaxed_bare_face": "each element's outermost atom lies at a depth of 0.0 Å for O, 0.3 Å for Y and 1.0 Å for Si", "hse06_gap_eV": 6.56, "r2scan_rvv10_gap_without_spin_orbit_coupling_eV": 5.42, "spin_orbit_coupling_included": true, "bare_ionisation_energy_eV": 6.91, "bare_electron_affinity_eV": 0.35}, "film": {"formula": "FeSi2", "space_group": "Cmce", "lattice_lengths_A": [9.8, 7.695, 7.743], "face": "(010)", "cells_in_the_ending": 1, "outer_planes_before_relaxing": "Si₂, Fe₂ at 0.3 Å, Si₂ at 0.7 Å, Fe₂Si₄ at 2.0 Å (the cut goes through a plane of Si₄, and leaves it partly filled, with Si₂)", "on_the_relaxed_bare_face": "each element's outermost atom lies at a depth of 0.0 Å for Si and 0.3 Å for Fe", "note": "The lattice lengths are the unstrained crystal's, and the bare levels the strained film's.", "hse06_gap_eV": 1.62, "r2scan_rvv10_gap_without_spin_orbit_coupling_eV": 0.97, "spin_orbit_coupling_included": false, "bare_ionisation_energy_eV": 5.19, "bare_electron_affinity_eV": 3.57}, "fit": "1 cell of FeSi₂(010) on 1 of Y₂SiO₅(11-1), with [001] along [1-10], in 75.9 Å² and 272 atoms; the film is strained by +2.7% and −2.6% in the plane and +0.1% along its normal", "values": {"valence_offset_eV": 4.12, "conduction_offset_eV": -0.81, "work_of_separation_J_per_m2": 1.36, "shortest_distance_across_A": 1.71, "interface_dipole_eV": 2.41, "alignment": "straddling (type I), with the lower conduction edge in FeSi₂ and the higher valence edge in FeSi₂"}, "standard_errors": {}, "definitions": {"valence_offset_eV": "The film's valence edge less the substrate's.", "conduction_offset_eV": "The film's conduction edge less the substrate's.", "work_of_separation_J_per_m2": "The energy to part the interface into two relaxed slabs, with the film still strained.", "shortest_distance_across_A": "The shortest distance between an atom of the substrate and one of the film.", "interface_dipole_eV": "How far joining raises the film's levels against the substrate's, from where a common vacuum level puts them."}, "search": ["the learned potential PET-MAD, with D3's dispersion, relaxed 30 placings of 2 pairs of endings, and has a work of separation of 1.46 J/m² for this one", "Y₂SiO₅ ends, before relaxing and in one cell of its face, in YO₂, YSiO₃ at 0.9 Å, Y₂O at 1.6 Å, O₂ at 2.1 Å (the cut goes through a plane of YO₃, and leaves it partly filled, with YO₂)", "FeSi₂ ends, before relaxing and in one cell of its face, in Si₂, Fe₂ at 0.3 Å, Si₂ at 0.7 Å, Fe₂Si₄ at 2.0 Å (the cut goes through a plane of Si₄, and leaves it partly filled, with Si₂)"], "other_endings": ["in the same DFT with FeSi₂ ending in FeSi₂, FeSi₂ at 0.7 Å, Si₄ at 2.0 Å, Fe₄ at 2.4 Å (the cut goes through a plane of Fe₂Si₄, and leaves it partly filled, with FeSi₂), which ranks 0.13 J/m² behind: valence offset +3.78 eV, conduction offset −1.16 eV, dipole +2.21 eV and work of separation 1.22 J/m², with a bare ionisation energy of 5.34 eV for FeSi₂ and Si–O nearest across (its joined cell's furthest atom, of O, moved 1.03 Å; less sure, for next to no gap in the joined cell and states deep in a bare slab's gap)"], "bonding": "shortest distance across 1.71 Å (Si–O, the film's atom first); contacts within 1.17 times their covalent radii and 0.7 Å of both atoms' shortest: Si–O 4.0 per nm² at 1.71–1.76 Å, Fe–O 1.3 per nm² at 2.12 Å, Fe–Si 1.3 per nm² at 2.51 Å, Fe–Y 1.3 per nm² at 3.07 Å, Si–Y 5.3 per nm² at 3.16–3.47 Å", "structure": {"cell_A": [[7.948, 0.0, 0.0], [-0.104, 9.545, 0.0], [0.0, 0.0, 60.48]], "symbols": "O O Y O O Y O Si O Y Y O O O Si O O Si O O O Y Y O Si O Y O O Y O O O O Y O O Y O Si O Y Y O O O Si O O Si O O O Y Y O Si O Y O O Y O O O O Y O O Y O Si O Y Y O O O Si O O Si O O O Y Y O Si O Y O O Y O O O O Y O O Y O Si O Y Y O O O Si O O Si O O O Y Y O Si O Y O O Y O O Si Si Fe Fe Si Si Fe Fe Si Si Si Si Si Si Si Si Fe Fe Si Si Si Si Fe Fe Fe Fe Si Si Si Si Fe Fe Si Si Si Si Si Si Si Si Fe Fe Si Si Si Si Fe Fe Fe Fe Si Si Si Si Fe Fe Si Si Si Si Si Si Si Si Fe Fe Si Si Si Si Fe Fe Fe Fe Si Si Si Si Fe Fe Si Si Si Si Si Si Si Si Fe Fe Si Si Si Si Fe Fe Fe Fe Si Si Si Si Fe Fe Si Si Si Si Si Si Si Si Fe Fe Si Si Si Si Fe Fe Fe Fe Si Si Si Si Fe Fe Si Si Si Si Si Si Si Si Fe Fe Si Si Fe Fe Si Si", "substrate_atoms": 128, "positions_from_the_learned_potential_A": [[3.55, 8.67, 7.2], [0.92, 3.66, 7.37], [4.08, 6.62, 7.51], [0.16, 1.09, 8.29], [2.62, 1.52, 7.97], [1.41, 8.83, 8.06], [5.45, 4.92, 7.99], [1.23, 2.33, 8.22], [2.19, 6.56, 8.4], [4.39, 0.55, 8.77], [0.46, 5.21, 8.83], [7.53, 7.51, 8.83], [4.87, 7.45, 9.34], [5.33, 2.5, 9.34], [5.3, 4.13, 9.39], [1.17, 2.96, 9.76], [2.55, 8.98, 9.89], [6.35, 7.93, 9.88], [6.09, 9.52, 10.1], [6.7, 4.43, 10.25], [4.0, 4.66, 10.23], [3.17, 6.75, 10.75], [7.22, 1.97, 10.66], [1.36, 5.56, 10.91], [2.29, 0.06, 11.38], [6.56, 7.28, 11.36], [2.39, 3.55, 11.5], [0.72, 0.31, 11.54], [3.17, 1.41, 11.54], [7.48, 5.4, 12.16], [2.82, 8.43, 12.3], [0.4, 3.33, 12.43], [6.28, 1.48, 12.66], [3.73, 5.92, 12.83], [7.01, 8.9, 12.91], [3.51, 3.38, 13.51], [5.94, 4.47, 13.51], [4.28, 1.24, 13.54], [0.18, 7.06, 13.62], [4.36, 4.74, 13.75], [5.17, 8.8, 14.12], [7.34, 2.8, 14.31], [3.34, 7.6, 14.36], [2.6, 0.2, 14.67], [7.85, 0.33, 14.83], [0.32, 4.82, 15.02], [0.21, 6.44, 15.13], [4.05, 5.29, 15.27], [5.45, 1.88, 15.39], [1.34, 0.72, 15.53], [1.23, 2.35, 15.64], [1.64, 6.84, 15.82], [6.89, 6.97, 15.99], [6.05, 9.11, 16.29], [2.15, 4.36, 16.35], [4.22, 7.9, 16.54], [5.13, 2.43, 16.9], [1.37, 0.11, 17.04], [5.22, 5.93, 17.12], [3.56, 2.69, 17.14], [5.99, 3.79, 17.15], [2.38, 7.8, 17.75], [5.77, 1.24, 17.83], [3.21, 5.69, 17.99], [1.16, 3.86, 18.25], [6.56, 8.31, 18.42], [2.0, 1.74, 18.5], [6.33, 5.76, 19.1], [0.82, 6.86, 19.1], [7.1, 3.62, 19.13], [3.01, 9.44, 19.21], [7.19, 7.12, 19.34], [0.16, 1.64, 19.71], [2.22, 5.19, 19.9], [6.28, 0.44, 19.96], [5.43, 2.58, 20.26], [2.73, 2.71, 20.42], [3.15, 7.2, 20.61], [3.04, 8.83, 20.72], [6.87, 7.67, 20.86], [0.33, 4.26, 20.98], [4.17, 3.11, 21.12], [4.06, 4.73, 21.23], [4.47, 9.22, 21.41], [1.77, 9.35, 21.58], [1.03, 1.95, 21.88], [4.98, 6.75, 21.94], [7.15, 0.74, 22.13], [0.01, 4.81, 22.5], [4.19, 2.49, 22.63], [0.1, 8.31, 22.71], [6.39, 5.07, 22.73], [0.87, 6.17, 22.74], [5.31, 0.65, 23.34], [0.65, 3.63, 23.42], [6.04, 8.07, 23.59], [3.98, 6.22, 23.86], [1.55, 1.12, 23.98], [4.86, 4.12, 24.04], [1.22, 8.14, 24.74], [3.66, 9.23, 24.75], [1.94, 5.94, 24.7], [5.93, 2.25, 24.9], [2.08, 9.51, 24.94], [3.03, 3.94, 25.31], [5.09, 7.5, 25.47], [1.15, 2.78, 25.56], [0.35, 4.89, 25.95], [5.62, 5.19, 25.92], [6.08, 0.0, 26.3], [6.01, 1.64, 26.41], [1.84, 0.63, 26.41], [3.0, 6.48, 26.55], [7.02, 5.45, 26.8], [7.02, 7.08, 26.85], [7.45, 2.01, 27.09], [4.76, 2.18, 27.3], [3.99, 4.27, 27.29], [7.82, 9.09, 27.51], [2.15, 3.15, 27.91], [2.78, 6.87, 28.11], [6.8, 4.61, 28.16], [3.05, 1.1, 28.31], [1.56, 6.05, 28.86], [2.55, 8.45, 28.19], [0.29, 3.23, 29.04], [4.23, 6.18, 28.57], [0.93, 0.97, 29.12], [0.96, 2.21, 53.28], [1.32, 4.5, 53.28], [7.09, 3.66, 52.97], [3.13, 3.04, 52.97], [4.91, 4.55, 52.71], [5.32, 2.15, 52.72], [0.65, 5.76, 51.54], [1.63, 0.95, 51.54], [2.79, 4.53, 51.35], [7.47, 9.32, 51.32], [2.66, 6.93, 51.32], [7.44, 2.17, 51.35], [3.56, 2.14, 50.98], [6.63, 7.02, 51.05], [3.48, 9.23, 51.05], [6.66, 4.56, 50.98], [5.59, 0.91, 50.71], [4.63, 5.8, 50.71], [1.32, 2.17, 49.61], [0.9, 6.96, 49.59], [1.27, 9.3, 49.59], [0.96, 4.53, 49.61], [7.04, 8.47, 49.22], [7.11, 3.04, 49.24], [3.08, 7.78, 49.22], [3.12, 3.67, 49.24], [4.83, 9.29, 48.88], [5.28, 4.54, 48.91], [4.94, 2.17, 48.91], [5.29, 6.96, 48.88], [0.66, 0.97, 47.75], [1.62, 5.74, 47.75], [2.65, 9.28, 47.52], [7.5, 4.52, 47.52], [2.73, 2.19, 47.52], [7.48, 6.96, 47.52], [3.5, 6.96, 47.15], [6.71, 2.19, 47.15], [3.52, 4.52, 47.14], [6.62, 9.28, 47.14], [5.6, 5.74, 46.89], [4.63, 0.96, 46.89], [1.28, 6.95, 45.76], [0.96, 2.17, 45.76], [1.32, 4.53, 45.76], [0.89, 9.3, 45.76], [7.1, 3.67, 45.41], [7.05, 7.81, 45.41], [3.13, 3.04, 45.4], [3.07, 8.44, 45.41], [4.91, 4.52, 45.05], [5.24, 9.3, 45.05], [4.89, 6.95, 45.05], [5.31, 2.18, 45.05], [0.6, 5.73, 43.93], [1.68, 0.97, 43.93], [2.7, 4.51, 43.67], [7.44, 9.29, 43.67], [2.68, 6.96, 43.67], [7.53, 2.19, 43.67], [3.56, 2.19, 43.29], [6.65, 6.96, 43.3], [3.47, 9.29, 43.29], [6.67, 4.51, 43.29], [5.66, 0.97, 43.03], [4.57, 5.74, 43.04], [1.34, 2.18, 41.91], [0.91, 6.95, 41.91], [1.26, 9.3, 41.91], [0.94, 4.53, 41.91], [7.05, 8.44, 41.55], [7.1, 3.04, 41.56], [3.08, 7.81, 41.55], [3.12, 3.67, 41.56], [4.86, 9.3, 41.2], [5.29, 4.53, 41.2], [4.94, 2.18, 41.2], [5.26, 6.95, 41.2], [0.65, 0.96, 40.07], [1.63, 5.74, 40.07], [2.65, 9.28, 39.82], [7.5, 4.52, 39.82], [2.73, 2.19, 39.81], [7.48, 6.96, 39.82], [3.5, 6.96, 39.44], [6.71, 2.19, 39.44], [3.52, 4.52, 39.44], [6.62, 9.28, 39.44], [5.6, 5.74, 39.18], [4.63, 0.96, 39.18], [1.28, 6.95, 38.06], [0.96, 2.17, 38.06], [1.32, 4.53, 38.06], [0.89, 9.3, 38.06], [7.1, 3.67, 37.7], [7.05, 7.81, 37.7], [3.13, 3.04, 37.7], [3.07, 8.44, 37.7], [4.91, 4.52, 37.35], [5.24, 9.3, 37.34], [4.89, 6.95, 37.34], [5.31, 2.18, 37.35], [0.6, 5.73, 36.22], [1.68, 0.97, 36.22], [2.7, 4.51, 35.97], [7.44, 9.29, 35.96], [2.68, 6.96, 35.96], [7.53, 2.19, 35.97], [3.55, 2.19, 35.6], [6.66, 6.96, 35.59], [3.47, 9.3, 35.6], [6.68, 4.51, 35.6], [5.65, 0.97, 35.35], [4.58, 5.74, 35.37], [1.38, 2.19, 34.24], [0.92, 6.94, 34.2], [1.26, 9.31, 34.21], [0.91, 4.51, 34.22], [7.05, 8.45, 33.88], [7.11, 3.0, 33.89], [3.07, 7.81, 33.89], [3.12, 3.69, 33.89], [4.88, 9.3, 33.52], [5.3, 4.51, 33.55], [4.92, 2.18, 33.51], [5.24, 6.94, 33.52], [0.7, 1.02, 32.44], [1.56, 5.68, 32.39], [2.65, 9.36, 32.16], [7.52, 4.44, 32.06], [2.7, 2.28, 32.01], [7.47, 6.9, 32.15], [3.39, 6.99, 31.79], [6.68, 2.16, 31.77], [3.55, 4.57, 31.81], [6.7, 9.3, 31.79], [5.58, 5.71, 31.64], [4.68, 0.96, 31.56], [1.3, 6.89, 30.38], [0.86, 9.41, 30.42], [7.06, 7.83, 30.15], [3.11, 8.5, 30.18], [5.31, 9.26, 29.8], [4.91, 6.97, 29.94]], "relaxed_positions_A": [[3.55, 8.67, 7.2], [0.92, 3.66, 7.37], [4.08, 6.62, 7.51], [0.16, 1.09, 8.29], [2.62, 1.52, 7.97], [1.41, 8.83, 8.06], [5.45, 4.92, 7.99], [1.23, 2.33, 8.22], [2.19, 6.56, 8.4], [4.39, 0.55, 8.77], [0.46, 5.21, 8.83], [7.53, 7.51, 8.83], [4.87, 7.45, 9.34], [5.33, 2.5, 9.34], [5.3, 4.13, 9.39], [1.17, 2.96, 9.76], [2.55, 8.98, 9.89], [6.35, 7.93, 9.88], [6.09, 9.52, 10.1], [6.7, 4.43, 10.25], [4.0, 4.66, 10.23], [3.17, 6.75, 10.75], [7.22, 1.97, 10.66], [1.36, 5.56, 10.91], [2.29, 0.06, 11.38], [6.56, 7.28, 11.36], [2.39, 3.55, 11.5], [0.72, 0.31, 11.54], [3.17, 1.41, 11.54], [7.48, 5.4, 12.16], [2.82, 8.43, 12.3], [0.4, 3.33, 12.43], [6.28, 1.48, 12.66], [3.73, 5.92, 12.83], [7.01, 8.9, 12.91], [3.51, 3.38, 13.51], [5.94, 4.47, 13.51], [4.28, 1.24, 13.54], [0.18, 7.06, 13.62], [4.36, 4.74, 13.75], [5.17, 8.8, 14.12], [7.34, 2.8, 14.31], [3.34, 7.6, 14.36], [2.6, 0.2, 14.67], [7.85, 0.33, 14.83], [0.32, 4.82, 15.02], [0.21, 6.44, 15.13], [4.05, 5.29, 15.27], [5.45, 1.88, 15.39], [1.34, 0.72, 15.53], [1.23, 2.35, 15.64], [1.64, 6.84, 15.82], [6.89, 6.97, 15.99], [6.05, 9.11, 16.29], [2.15, 4.36, 16.35], [4.22, 7.9, 16.54], [5.13, 2.43, 16.9], [1.37, 0.11, 17.04], [5.22, 5.93, 17.12], [3.56, 2.69, 17.14], [5.99, 3.79, 17.15], [2.38, 7.8, 17.75], [5.77, 1.24, 17.83], [3.21, 5.69, 17.99], [1.16, 3.86, 18.25], [6.56, 8.31, 18.42], [2.0, 1.74, 18.5], [6.33, 5.76, 19.1], [0.82, 6.86, 19.1], [7.1, 3.62, 19.13], [3.01, 9.44, 19.21], [7.19, 7.12, 19.34], [0.16, 1.64, 19.71], [2.22, 5.19, 19.9], [6.28, 0.44, 19.96], [5.43, 2.58, 20.26], [2.73, 2.71, 20.42], [3.15, 7.2, 20.61], [3.04, 8.83, 20.72], [6.87, 7.67, 20.86], [0.33, 4.26, 20.98], [4.17, 3.11, 21.12], [4.06, 4.73, 21.23], [4.47, 9.22, 21.41], [1.77, 9.35, 21.58], [1.03, 1.95, 21.88], [4.98, 6.75, 21.94], [7.15, 0.74, 22.13], [0.01, 4.81, 22.5], [4.19, 2.49, 22.63], [0.1, 8.31, 22.71], [6.39, 5.07, 22.73], [0.87, 6.17, 22.74], [5.31, 0.65, 23.34], [0.65, 3.63, 23.42], [6.04, 8.07, 23.59], [3.97, 6.24, 23.84], [1.55, 1.14, 23.94], [4.84, 4.13, 24.06], [1.19, 8.18, 24.75], [3.65, 9.22, 24.71], [1.94, 5.97, 24.73], [5.92, 2.26, 24.87], [2.08, 9.54, 24.92], [3.01, 3.97, 25.3], [5.07, 7.5, 25.49], [1.14, 2.8, 25.57], [0.32, 4.91, 25.9], [5.59, 5.2, 25.9], [6.07, 0.0, 26.27], [6.0, 1.64, 26.38], [1.86, 0.7, 26.37], [2.98, 6.52, 26.57], [7.0, 5.45, 26.77], [7.0, 7.08, 26.83], [7.44, 2.0, 27.06], [4.74, 2.18, 27.26], [3.95, 4.28, 27.31], [7.88, 9.09, 27.44], [2.11, 3.17, 27.87], [2.8, 6.93, 28.16], [6.79, 4.6, 28.12], [3.04, 1.13, 28.34], [1.52, 6.1, 28.84], [2.5, 8.52, 28.1], [0.24, 3.21, 29.04], [4.28, 6.17, 28.5], [0.9, 0.95, 29.08], [1.01, 2.18, 53.28], [1.36, 4.48, 53.28], [7.14, 3.64, 52.96], [3.18, 3.02, 52.97], [4.95, 4.53, 52.71], [5.36, 2.12, 52.71], [0.69, 5.73, 51.53], [1.68, 0.93, 51.53], [2.83, 4.51, 51.35], [7.51, 9.29, 51.31], [2.7, 6.91, 51.32], [7.48, 2.15, 51.35], [3.61, 2.12, 50.98], [6.68, 7.0, 51.04], [3.53, 9.2, 51.04], [6.71, 4.54, 50.98], [5.64, 0.88, 50.71], [4.68, 5.77, 50.7], [1.37, 2.15, 49.6], [0.95, 6.93, 49.58], [1.32, 9.27, 49.58], [1.0, 4.51, 49.61], [7.09, 8.44, 49.21], [7.15, 3.02, 49.23], [3.13, 7.76, 49.21], [3.16, 3.65, 49.23], [4.88, 9.26, 48.88], [5.33, 4.52, 48.9], [4.99, 2.14, 48.9], [5.34, 6.94, 48.88], [0.7, 0.95, 47.75], [1.67, 5.71, 47.75], [2.69, 9.26, 47.52], [7.54, 4.5, 47.52], [2.78, 2.16, 47.52], [7.52, 6.94, 47.52], [3.55, 6.94, 47.14], [6.75, 2.16, 47.14], [3.57, 4.49, 47.14], [6.66, 9.26, 47.14], [5.65, 5.72, 46.88], [4.67, 0.94, 46.88], [1.33, 6.93, 45.76], [1.01, 2.15, 45.76], [1.36, 4.51, 45.76], [0.93, 9.27, 45.76], [7.14, 3.64, 45.4], [7.09, 7.79, 45.4], [3.17, 3.01, 45.4], [3.12, 8.41, 45.4], [4.96, 4.5, 45.05], [5.28, 9.28, 45.04], [4.93, 6.92, 45.04], [5.36, 2.15, 45.05], [0.64, 5.71, 43.92], [1.73, 0.94, 43.92], [2.74, 4.49, 43.67], [7.49, 9.27, 43.66], [2.72, 6.93, 43.66], [7.57, 2.17, 43.67], [3.6, 2.17, 43.29], [6.7, 6.94, 43.29], [3.51, 9.27, 43.29], [6.72, 4.49, 43.29], [5.7, 0.95, 43.03], [4.62, 5.71, 43.03], [1.38, 2.15, 41.9], [0.96, 6.92, 41.91], [1.31, 9.28, 41.91], [0.98, 4.5, 41.91], [7.09, 8.41, 41.55], [7.15, 3.01, 41.55], [3.12, 7.78, 41.55], [3.17, 3.64, 41.55], [4.91, 9.27, 41.2], [5.33, 4.51, 41.19], [4.98, 2.15, 41.19], [5.3, 6.93, 41.2], [0.7, 0.94, 40.07], [1.67, 5.72, 40.07], [2.69, 9.26, 39.81], [7.54, 4.5, 39.81], [2.78, 2.16, 39.81], [7.52, 6.94, 39.81], [3.55, 6.94, 39.44], [6.75, 2.16, 39.44], [3.57, 4.49, 39.43], [6.66, 9.26, 39.43], [5.65, 5.72, 39.18], [4.67, 0.94, 39.18], [1.33, 6.93, 38.05], [1.01, 2.15, 38.05], [1.36, 4.51, 38.05], [0.93, 9.27, 38.05], [7.14, 3.64, 37.7], [7.09, 7.79, 37.7], [3.17, 3.01, 37.69], [3.12, 8.41, 37.7], [4.96, 4.5, 37.34], [5.28, 9.28, 37.34], [4.93, 6.92, 37.34], [5.36, 2.15, 37.34], [0.64, 5.71, 36.22], [1.73, 0.94, 36.22], [2.74, 4.49, 35.96], [7.49, 9.27, 35.96], [2.72, 6.93, 35.96], [7.57, 2.17, 35.96], [3.6, 2.18, 35.59], [6.71, 6.94, 35.59], [3.51, 9.27, 35.59], [6.72, 4.48, 35.6], [5.69, 0.94, 35.33], [4.63, 5.72, 35.35], [1.4, 2.17, 34.21], [0.97, 6.91, 34.18], [1.31, 9.29, 34.19], [0.97, 4.49, 34.21], [7.09, 8.42, 33.84], [7.14, 2.99, 33.87], [3.12, 7.78, 33.85], [3.17, 3.66, 33.86], [4.91, 9.29, 33.49], [5.36, 4.49, 33.53], [4.96, 2.16, 33.49], [5.3, 6.92, 33.51], [0.7, 1.01, 32.4], [1.66, 5.65, 32.36], [2.69, 9.34, 32.11], [7.58, 4.41, 32.07], [2.72, 2.26, 32.01], [7.55, 6.88, 32.1], [3.46, 6.95, 31.77], [6.71, 2.17, 31.74], [3.64, 4.54, 31.77], [6.74, 9.29, 31.75], [5.65, 5.71, 31.57], [4.69, 0.98, 31.48], [1.39, 6.89, 30.4], [0.88, 9.39, 30.39], [7.06, 7.79, 30.1], [3.13, 8.47, 30.12], [5.33, 9.22, 29.8], [4.91, 6.93, 29.89]], "largest_force_eV_per_A": 0.05}, "notes_on_the_results": {"warnings": ["Y₂SiO₅'s bare levels, and so the dipole, are those of its partly filled plane, and may be far from a real surface's. So may the line-up, where the crystals hardly bond.", "Alone, the slab of FeSi₂ has states deep in its gap, as a face that isn't fully reconstructed does. Its bare levels, the dipole and the work may therefore be far from a real surface's, and so may the line-up where the crystals hardly bond.", "The joined cell has next to no gap in r²SCAN, so the offsets depend on how the states there are filled.", "The joined cell has rearranged, moving an atom of O in Y₂SiO₅ by 1.5 Å, and another search could end elsewhere."]}, "run_times": ["structure search with the learned potential PET-MAD and D3 (272 atoms): 825 s on 16 vCPUs (AMD EPYC).", "r²SCAN+rVV10 potentials and edges of a bulk crystal in our DFT code, 2 runs (24 to 32 atoms): 9 to 22 s each on 16 vCPUs (AMD EPYC, Intel Xeon).", "HSE06 band edges of a bulk crystal in our DFT code (32 atoms): 7 s on 60 vCPUs (AMD EPYC).", "HSE06 band edges of a bulk crystal in our DFT code (24 atoms): 19 s on 16 vCPUs (AMD EPYC).", "r²SCAN+rVV10 relaxation of a slab in our DFT code, 5 runs (128 to 272 atoms): 67 to 1,213 s each on 16 vCPUs (AMD EPYC, Intel Xeon).", "r²SCAN+rVV10 single point of a slab in our DFT code, 5 runs (128 to 272 atoms): 111 to 804 s each on 16 vCPUs (Intel Xeon)."]}